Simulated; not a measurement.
{"formula": "Fr4Pb3F10", "space_group": "I4/mmm", "property": "orbital make-up of the electronic states", "method": {"name": "r²SCAN, with Löwdin's projections of the states", "program": "our DFT code", "known_error": "In our tests on 61 crystals, our DFT code and VASP agreed within 0.05 eV on a centre and 1 point on a share nine times in ten, but another choice of orbitals often changes a share by 10 to 60% of itself, and typically moves a centre by 0.1 eV, or by 0.3 for an early metal's d and 0.7 for a metal's p."}, "notes": ["Our DFT code projects the states on free atoms' orbitals, made orthogonal by Löwdin's method, and our own script averages over energy, so counts and shares are approximate.", "A shell's centre is the mean energy of the middle 80% of its filled states, over all its element's atoms, and its marks are the means around their 10% and 90% points. Its count includes its share of the bonds, so a formally empty shell has one too.", "What a shell has below the lowest energy that is counted, as in the 2s bands of N, O and F, is left out, so its count can be short.", "Energies are from the valence-band top, and states are counted down to −12 eV, or −17 for Pb 6s. A shell may have gaps between its marks, so its centre is a mean and needn't be a level. Weight in a distant band can pull a mark far out, and the centre too.", "The shares of the highest filled and the lowest empty state are means over any states that are degenerate with them. Those within 0.3 eV can differ, since a flatter band nearby can outweigh that state.", "The rest of the states lies in shells that aren't named, such as most elements' outer s, or in no orbital, as between the atoms. Most metals' empty p shells aren't projected on, so their neighbours' counts and shares take in part of that weight.", "These states are calculated without spin–orbit coupling, which would split Pb 6p.", "The remaining notes are on the crystal's structure and ground state.", "Nearly all the compounds of Fr from which the hull is built are copies of like elements' compounds, so a missing competing phase is likelier than usual.", "Without spin–orbit coupling, the gap in r²SCAN of a halide of Tl or Pb is typically about 10% too narrow.", "With spin–orbit coupling a gap in r²SCAN is usually too narrow, so it needn't be nearer the real one than the gap without."], "structure": {"cell": {"a": 4.853, "c": 34.689}, "sites": [["Fr", "4e", 0, 0, 0.2956], ["Fr", "4e", 0, 0, 0.4306], ["Pb", "2a", 0, 0, 0], ["Pb", "4e", 0, 0, 0.1412], ["F", "4c", 0, 0.5, 0], ["F", "4e", 0, 0, 0.0699], ["F", "4e", 0, 0, 0.21], ["F", "8g", 0, 0.5, 0.1414]], "relaxed_in": "r²SCAN", "starting_structure": "a guess, made by putting other elements into another crystal's structure, with its cell estimated from like compounds, by learned potentials and a fit to DFT's volumes"}, "values": {"filled_shells": {"Pb 6s": {"electrons_per_atom": 1.9, "centre_eV": -5.69, "lower_mark_eV": -8.2, "upper_mark_eV": -1.1}, "Pb 6p": {"electrons_per_atom": 0.7, "centre_eV": -4.69, "lower_mark_eV": -6.9, "upper_mark_eV": -2.7}, "F 2p": {"electrons_per_atom": 5.7, "centre_eV": -3.67, "lower_mark_eV": -5.2, "upper_mark_eV": -2.8}}, "shares_within_0.3_eV_of_the_valence_band_top_percent": {"F 2p": 58, "Pb 6s": 39, "Pb 6p": 2, "the rest": 1}, "shares_within_0.3_eV_of_the_conduction_band_bottom_percent": {"Pb 6p": 67, "F 2p": 3, "Pb 6s": 1, "the rest": 29}, "shares_of_the_highest_filled_state_percent": {"F 2p": 59, "Pb 6s": 40, "the rest": 1}, "shares_of_the_lowest_empty_state_percent": {"Pb 6p": 82, "the rest": 18}}, "ground_state": {"method": "r²SCAN", "program": "our DFT code", "energy_above_hull_meV_per_atom": 1, "magnetic_order": "none"}, "run_times": {"this_property": ["Our DFT code, r²SCAN single point with density of states (17 atoms, 5×5×5 k-mesh, 12×12×12 k-mesh for the density of states): 62 s on 16 vCPUs (Intel Xeon)."]}}